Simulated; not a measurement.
{"formula": "SrTe2O5", "space_group": "P2_1/c", "property": "elastic stiffness", "method": {"name": "r²SCAN, from the stresses under strains of about 1% with the atoms relaxed, at 0 K", "program": "dft", "known_error": "In our tests of r²SCAN on semiconductors and insulators without moments, the bulk modulus was typically 6% from the measured one (167 crystals), and the shear modulus 4%, mostly too high (57)."}, "notes": ["The constants are the independent ones, in Voigt's notation, with x along a and y in the plane of a and b.", "The first three moduli are a polycrystal's, as Hill's means of Reuss's and Voigt's bounds, and they give the sound speeds and the Debye temperature. The hydrostatic bulk modulus is a single crystal's, in the limit of zero pressure. The minimum conductivity is Cahill's estimate of what vibrations alone would carry in the same solid fully disordered, at high temperature, and isn't the crystal's.", "An elastically stable crystal can still have unstable vibrations.", "The values leave out spin–orbit coupling.", "The remaining notes are on the crystal's structure and ground state.", "The gap in r²SCAN is typically 20 to 30% too narrow, by our tests."], "caution": "Some of these results are doubtful; see the notes after them.", "values": {"bulk_modulus_GPa": 24.9, "shear_modulus_GPa": 13.1, "young_modulus_GPa": 33.5, "poisson_ratio": 0.28, "elastically_stable": true, "elastic_constants_GPa": {"C11": 69.3, "C12": 7.4, "C13": 22.6, "C22": 42.7, "C23": 7.6, "C33": 50.9, "C44": 13.9, "C55": 19.4, "C66": 4.5, "C15": -16.5, "C25": -1.6, "C35": -1.0, "C46": -1.6}, "density_g_per_cm3": 4.66, "hydrostatic_bulk_modulus_GPa": 23.3, "bulk_modulus_bounds_GPa": [23.3, 26.5], "shear_modulus_bounds_GPa": [10.3, 15.9], "universal_anisotropy_index": 2.8, "bulk_over_shear_modulus": 1.9, "young_moduli_along_x_y_z_GPa": [45.8, 41.3, 41.7], "linear_compressibilities_along_x_y_z_per_TPa": [11.2, 19.8, 11.9], "longitudinal_sound_speed_km_per_s": 3.01, "transverse_sound_speed_km_per_s": 1.68, "mean_sound_speed_km_per_s": 1.87, "debye_temperature_K": 209, "minimum_lattice_thermal_conductivity_W_per_m_K": 0.5}, "structure": {"cell": {"a": 9.54, "b": 6.009, "c": 11.636, "beta": 115.49}, "sites": [["Sr", "4e", 0.015, 0.2118, 0.1394], ["Te", "4e", 0.267, 0.6808, 0.215], ["Te", "4e", 0.3504, 0.1328, 0.4892], ["O", "4e", 0.1133, 0.6477, 0.5943], ["O", "4e", 0.1607, 0.5187, 0.2883], ["O", "4e", 0.2051, 0.5145, 0.848], ["O", "4e", 0.2281, 0.0655, 0.5939], ["O", "4e", 0.4791, 0.6097, 0.0838]], "relaxed_in": "r²SCAN", "starting_structure": "a guess, made by putting other elements into another crystal's structure, and relaxing or resizing it with learned potentials"}, "ground_state": {"method": "r²SCAN", "program": "dft", "energy_above_hull_meV_per_atom": 0, "magnetic_order": "none"}, "notes_on_the_results": {"notes": ["The crystal is so anisotropic that its polycrystal's shear modulus, and what follows from that, is only a rough guide."]}, "run_times": {"this_property": ["r²SCAN relaxation in a fixed cell for the elastic constants, 9 runs (32 atoms, 36 k-points): from 15 s (3 steps) to 71 s (7 steps) on 16 vCPUs, summing to 7.2 min."]}}